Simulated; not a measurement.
{"material": "P-3m1 Ta₂C(0001) on Fm-3m SrF₂(111)", "family": "metals on semiconductors and insulators", "design": {"substrate": "SrF2", "film": "Ta2C", "fit": 1}, "method": "One abrupt interface between two stoichiometric slabs in vacuum, at 0 K, with the film strained to the substrate. Indices are on the axes of each space group's standard setting. Each crystal was relaxed beforehand in r²SCAN+rVV10 in VASP. The learned potential PET-MAD ranked its faces and endings, and with D3 chose the arrangement, and but for magnetic metals and some other magnets set the film's thinning and inner displacements and each slab's far face, which DFT holds as they are. r²SCAN+rVV10 in our DFT code (PAW, 480 eV, dipole correction) relaxed up to 6 Å on each side of the interface, and the same atoms of each slab alone, for up to three pairs of endings. The values are those of the pair with the highest work of separation less the cost of its two cuts, which is the potential's less what the bare slabs gain in DFT. Band edges are those of the unstrained bulk crystals in HSE06, plus any spin–orbit shift from r²SCAN in VASP, lined up by the atoms' potentials in each slab's middle, and followed to the interface along any field there.", "check_against_measurements": {"summary": "The barriers were compared with published measurements on 249 pairs, whatever face was measured and with a pair's two barriers related by its measured gap, and were 0.45 eV off for electrons and 0.53 for holes (root mean square), with the largest misses on wide gaps. Their differences between two substrates under one metal beat predicting none, though for electrons only narrowly without the gaps of over 5 eV, but those between two metals on one substrate didn't: they were 0.44 eV off against 0.38, though 70% of those measured at 0.2 eV or more had the right sign. The works were compared with those of 62 pairs, mostly from liquid drops on ceramics or glass and then raised by 28% (the median by which the solid metals' calculated surface energies exceed their liquids' measured surface tensions), and were 0.76 J/m² too high on average, most of all on nitrides, SiC and diamond, and their differences were worse than predicting none (1.04 against 0.54 J/m²). The dipole is unchecked. Where two metals' barriers were calculated to differ by 0.65 eV or more, the measured difference was typically a third of that, so a ranking of metals is the calculation's, and may not hold in real contacts. The 25 electron barriers that were calculated at 0.6 eV or less, with 1.5 eV or more for holes, were 0.5 eV too low on average. About a fifth of the library was added after this comparison: most of its magnets, ordered alloys and semimetals, every crystal of over 24 atoms, and those with Pr, Nd or a noble gas. Eleven electron barriers with those metals, seven of them Cr's, were then 0.77 eV off, or 0.43 without Cr on BN, which was 2.2 eV too low. Three more were stopped unfinished.", "properties": {"electron barrier": {"bar": "missed, with an error in a change of substrate of 0.63 eV, against a bar of 0.40 and 1.31 for predicting no change", "least_change_taken_as_resolved": "0.65 eV"}, "hole barrier": {"bar": "missed, with an error in a change of substrate of 0.80 eV, against a bar of 0.40 and 1.71 for predicting no change", "least_change_taken_as_resolved": "0.8 eV"}}, "failed": {"a barrier's change between two metals on one substrate": "an error of 0.44 eV, against a bar of 0.40 and 0.38 for predicting no change", "work of separation": "an error in a change of 1.04 J/m², against a bar of 0.45 and 0.54 for predicting no change"}}, "known_limit": "Against measurements of liquid metals on crystals with a gap, this method's works of separation did worse than predicting no change. They are those of ideal, clean faces, and can be many times the measured ones, above all on diamond, SiC and nitrides. Our DFT code often warns that a k-mesh, which is shifted off Γ, lacks the crystal's symmetry. For 107 bulk crystals with that warning, the HSE06 gaps were within 0.1 eV of VASP's. Its effect on the slabs is untested.", "warnings": ["Nothing tests how far the two crystals would react in time, or whether this interface could be grown. Other faces, endings or oxygen contents can give very different values."], "caution": "Some of these results are doubtful; see the notes after them.", "substrate": {"formula": "SrF2", "space_group": "Fm-3m", "lattice_lengths_A": [5.774, 5.774, 5.774], "face": "(111)", "cells_in_the_ending": 1, "outer_planes_before_relaxing": "F, Sr at 0.8 Å, F at 1.7 Å", "on_the_relaxed_bare_face": "each element's outermost atom lies at a depth of 0.0 Å for F and 0.8 Å for Sr", "hse06_gap_eV": 9.07, "r2scan_rvv10_gap_without_spin_orbit_coupling_eV": 7.5, "spin_orbit_coupling_included": true, "bare_ionisation_energy_eV": 9.39, "bare_electron_affinity_eV": 0.32}, "film": {"formula": "Ta2C", "space_group": "P-3m1", "lattice_lengths_A": [3.103, 3.103, 4.935], "face": "(0001)", "cells_in_the_ending": 1, "outer_planes_before_relaxing": "Ta, C at 1.3 Å, Ta at 2.5 Å", "on_the_relaxed_bare_face": "each element's outermost atom lies at a depth of 0.0 Å for Ta and 1.2 Å for C", "note": "The lattice lengths are the unstrained crystal's, and the bare levels the strained film's.", "bare_work_function_eV": 5.05}, "fit": "7 cells of Ta₂C(0001) on 4 of SrF₂(111), with [41-50] along [10-1], in 57.7 Å² and 135 atoms; the film is strained by −0.5% and −0.5% in the plane and +0.5% along its normal", "values": {"electron_barrier_eV": 2.86, "hole_barrier_eV": 6.21, "work_of_separation_J_per_m2": 0.74, "shortest_distance_across_A": 2.01, "interface_dipole_eV": 1.87}, "standard_errors": {}, "definitions": {"electron_barrier_eV": "The substrate's conduction edge less the Fermi level.", "hole_barrier_eV": "The Fermi level less the substrate's valence edge.", "work_of_separation_J_per_m2": "The energy to part the interface into two relaxed slabs, with the film still strained.", "shortest_distance_across_A": "The shortest distance between an atom of the substrate and one of the film.", "interface_dipole_eV": "How far joining raises the film's levels against the substrate's, from where a common vacuum level puts them."}, "search": ["the learned potential PET-MAD, with D3's dispersion, relaxed 32 placings, and has a work of separation of 0.98 J/m² for this one", "SrF₂ ends, before relaxing and in one cell of its face, in F, Sr at 0.8 Å, F at 1.7 Å", "Ta₂C ends, before relaxing and in one cell of its face, in Ta, C at 1.3 Å, Ta at 2.5 Å"], "other_endings": [], "bonding": "shortest distance across 2.01 Å (Ta–F, the film's atom first); contacts within 1.17 times their covalent radii and 0.7 Å of both atoms' shortest: Ta–F 5.2 per nm² at 2.01–2.24 Å, Ta–Sr 8.7 per nm² at 3.54–4.24 Å", "structure": {"cell_A": [[8.165, 0.0, 0.0], [-4.083, 7.072, 0.0], [0.0, 0.0, 48.0]], "symbols": "F Sr F F Sr F F Sr F F Sr F F Sr F F Sr F F Sr F F Sr F F Sr F F Sr F F Sr F F Sr F F Sr F F Sr F F Sr F F Sr F F Sr F F Sr F F Sr F F Sr F F Sr F F Sr F F Sr F F Sr F Ta C Ta Ta C Ta Ta C Ta Ta C Ta Ta C Ta Ta C Ta Ta C Ta Ta C Ta Ta C Ta Ta C Ta Ta C Ta Ta C Ta Ta C Ta Ta C Ta Ta C Ta Ta C Ta Ta C Ta Ta C Ta Ta C Ta Ta C Ta Ta C Ta", "substrate_atoms": 72, "positions_from_the_learned_potential_A": [[0.0, 0.0, 7.42], [2.04, 1.18, 8.23], [0.0, 2.36, 9.07], [2.04, 1.18, 10.71], [-0.0, 2.36, 11.55], [0.0, 0.0, 12.39], [0.0, 2.36, 14.05], [0.0, 0.0, 14.89], [2.04, 1.18, 15.72], [0.0, 0.0, 17.39], [2.04, 1.18, 18.22], [0.0, 2.36, 19.05], [2.04, 1.18, 20.72], [-0.0, 2.36, 21.51], [8.13, 0.01, 22.37], [-0.03, 2.41, 24.2], [4.05, 7.01, 24.78], [1.76, 1.02, 25.91], [-2.04, 3.54, 7.42], [0.0, 4.71, 8.23], [-2.04, 5.89, 9.07], [0.0, 4.72, 10.71], [-2.04, 5.89, 11.55], [-2.04, 3.54, 12.39], [-2.04, 5.89, 14.05], [-2.04, 3.54, 14.89], [-0.0, 4.71, 15.72], [-2.04, 3.54, 17.39], [0.0, 4.71, 18.22], [-2.04, 5.89, 19.05], [0.0, 4.71, 20.72], [-2.04, 5.9, 21.48], [-2.03, 3.54, 22.44], [-2.03, 5.96, 23.99], [-1.99, 3.69, 24.92], [-0.46, 5.3, 26.09], [4.09, 0.0, 7.42], [6.13, 1.18, 8.23], [4.09, 2.36, 9.07], [6.13, 1.18, 10.71], [4.08, 2.36, 11.55], [4.08, -0.0, 12.39], [4.08, 2.36, 14.05], [4.08, -0.0, 14.89], [6.12, 1.18, 15.72], [4.08, -0.0, 17.39], [6.12, 1.18, 18.22], [4.08, 2.36, 19.05], [6.12, 1.18, 20.72], [4.1, 2.37, 21.49], [4.1, 0.05, 22.4], [4.17, 2.43, 24.17], [4.06, 0.11, 24.83], [6.15, 0.07, 26.06], [2.05, 3.54, 7.42], [4.08, 4.71, 8.23], [2.05, 5.89, 9.07], [4.08, 4.72, 10.71], [2.04, 5.89, 11.55], [2.04, 3.54, 12.39], [2.04, 5.89, 14.05], [2.04, 3.54, 14.89], [4.08, 4.71, 15.72], [2.04, 3.54, 17.39], [4.08, 4.71, 18.22], [2.04, 5.89, 19.05], [4.08, 4.71, 20.72], [2.03, 5.86, 21.5], [2.06, 3.44, 22.47], [1.96, 5.72, 24.0], [2.11, 3.46, 24.97], [4.33, 4.87, 25.89], [-0.62, 1.2, 40.58], [0.54, 2.55, 39.31], [1.13, 0.87, 38.05], [-0.62, 1.2, 35.63], [0.55, 2.55, 34.37], [1.13, 0.86, 33.11], [-0.62, 1.18, 30.68], [0.55, 2.52, 29.48], [1.18, 0.92, 28.08], [4.63, 0.19, 40.58], [5.79, 1.54, 39.31], [2.29, 6.93, 38.05], [4.63, 0.19, 35.63], [5.8, 1.54, 34.37], [2.3, 6.93, 33.11], [4.61, 0.19, 30.68], [5.79, 1.53, 29.46], [2.28, 6.96, 28.11], [2.88, 5.24, 40.58], [4.04, 6.59, 39.31], [4.63, 4.91, 38.05], [2.88, 5.24, 35.63], [4.05, 6.59, 34.37], [4.63, 4.91, 33.11], [2.88, 5.27, 30.68], [4.05, 6.6, 29.37], [4.56, 4.89, 28.07], [-2.37, 6.25, 40.58], [2.88, 0.53, 39.31], [-0.62, 5.92, 38.05], [-2.37, 6.25, 35.63], [2.88, 0.53, 34.37], [-0.62, 5.92, 33.11], [-2.39, 6.26, 30.64], [2.87, 0.51, 29.4], [-0.63, 5.85, 28.15], [-0.04, 4.23, 40.58], [1.13, 5.58, 39.31], [1.71, 3.9, 38.05], [-0.04, 4.23, 35.63], [1.13, 5.58, 34.37], [1.71, 3.9, 33.11], [-0.05, 4.24, 30.71], [1.11, 5.6, 29.44], [1.72, 3.88, 28.33], [2.29, 2.21, 40.58], [3.46, 3.56, 39.31], [4.04, 1.88, 38.05], [2.3, 2.21, 35.63], [3.46, 3.56, 34.37], [4.05, 1.88, 33.11], [2.29, 2.19, 30.7], [3.47, 3.57, 29.47], [4.05, 1.9, 28.25], [5.21, 3.22, 40.58], [-1.79, 4.57, 39.31], [-1.21, 2.89, 38.05], [5.21, 3.22, 35.63], [-1.79, 4.57, 34.37], [-1.2, 2.89, 33.11], [5.2, 3.23, 30.7], [-1.81, 4.57, 29.42], [-1.21, 2.86, 28.29]], "relaxed_positions_A": [[0.0, 0.0, 7.42], [2.04, 1.18, 8.23], [0.0, 2.36, 9.07], [2.04, 1.18, 10.71], [-0.0, 2.36, 11.55], [0.0, 0.0, 12.39], [0.0, 2.36, 14.05], [0.0, 0.0, 14.89], [2.04, 1.18, 15.72], [0.0, 0.0, 17.39], [2.04, 1.18, 18.22], [0.0, 2.36, 19.05], [2.04, 1.18, 20.72], [-0.0, 2.36, 21.6], [8.14, 0.0, 22.41], [-0.2, 2.46, 24.17], [4.11, 7.05, 24.86], [2.02, 1.21, 24.49], [-2.04, 3.54, 7.42], [0.0, 4.71, 8.23], [-2.04, 5.89, 9.07], [0.0, 4.72, 10.71], [-2.04, 5.89, 11.55], [-2.04, 3.54, 12.39], [-2.04, 5.89, 14.05], [-2.04, 3.54, 14.89], [0.0, 4.71, 15.72], [-2.04, 3.54, 17.39], [0.0, 4.71, 18.22], [-2.04, 5.89, 19.05], [0.0, 4.71, 20.72], [-2.05, 5.9, 21.55], [-2.04, 3.55, 22.37], [-2.05, 5.76, 24.04], [-2.04, 3.64, 25.02], [-0.34, 5.16, 26.21], [4.09, 0.0, 7.42], [6.13, 1.18, 8.23], [4.09, 2.36, 9.07], [6.13, 1.18, 10.71], [4.08, 2.36, 11.55], [4.08, 0.0, 12.39], [4.08, 2.36, 14.05], [4.08, 0.0, 14.89], [6.12, 1.18, 15.72], [4.08, 0.0, 17.39], [6.12, 1.18, 18.22], [4.08, 2.36, 19.05], [6.12, 1.18, 20.72], [4.1, 2.36, 21.56], [4.09, 0.01, 22.36], [4.3, 2.42, 24.13], [4.03, 0.04, 24.79], [6.05, -0.43, 26.17], [2.05, 3.54, 7.42], [4.08, 4.71, 8.23], [2.05, 5.89, 9.07], [4.08, 4.72, 10.71], [2.04, 5.89, 11.55], [2.04, 3.54, 12.39], [2.04, 5.89, 14.05], [2.04, 3.54, 14.89], [4.08, 4.71, 15.72], [2.04, 3.54, 17.39], [4.08, 4.71, 18.22], [2.04, 5.89, 19.05], [4.08, 4.71, 20.72], [2.04, 5.88, 21.5], [2.06, 3.51, 22.4], [2.0, 5.8, 23.91], [2.12, 3.51, 24.86], [4.09, 4.75, 25.92], [-0.99, 0.93, 40.68], [0.18, 2.28, 39.41], [0.76, 0.6, 38.15], [-0.98, 0.93, 35.73], [0.18, 2.28, 34.47], [0.76, 0.59, 33.21], [-0.98, 0.9, 30.78], [0.18, 2.27, 29.59], [0.8, 0.63, 28.35], [4.26, -0.08, 40.68], [5.43, 1.27, 39.41], [1.93, 6.66, 38.15], [4.26, -0.08, 35.73], [5.43, 1.27, 34.47], [1.93, 6.65, 33.21], [4.27, -0.11, 30.73], [5.43, 1.24, 29.53], [1.97, 6.72, 28.17], [2.51, 4.97, 40.68], [3.68, 6.32, 39.41], [4.26, 4.64, 38.15], [2.51, 4.97, 35.73], [3.68, 6.32, 34.47], [4.26, 4.63, 33.21], [2.52, 4.97, 30.72], [3.68, 6.3, 29.47], [4.26, 4.61, 28.15], [-2.74, 5.98, 40.68], [2.51, 0.26, 39.41], [-0.99, 5.65, 38.15], [-2.73, 5.98, 35.73], [2.51, 0.26, 34.47], [-0.99, 5.64, 33.21], [-2.75, 5.96, 30.74], [2.53, 0.23, 29.52], [-1.02, 5.62, 28.19], [-0.4, 3.96, 40.68], [0.76, 5.31, 39.41], [1.35, 3.63, 38.15], [-0.4, 3.96, 35.73], [0.76, 5.31, 34.47], [1.35, 3.62, 33.21], [-0.41, 3.97, 30.77], [0.77, 5.31, 29.43], [1.35, 3.56, 28.35], [1.93, 1.94, 40.68], [3.1, 3.29, 39.41], [3.68, 1.61, 38.15], [1.93, 1.94, 35.73], [3.1, 3.29, 34.47], [3.68, 1.6, 33.21], [1.95, 1.92, 30.81], [3.1, 3.29, 29.52], [3.68, 1.61, 28.32], [4.85, 2.95, 40.68], [-2.15, 4.3, 39.41], [-1.57, 2.62, 38.15], [4.85, 2.95, 35.73], [-2.15, 4.3, 34.47], [-1.57, 2.61, 33.21], [4.85, 2.94, 30.76], [-2.16, 4.3, 29.5], [-1.56, 2.59, 28.36]], "largest_force_eV_per_A": 0.051}, "notes_on_the_results": {"warnings": ["The joined cell has rearranged, moving an atom of F in SrF₂ by 1.7 Å, and another search could end elsewhere."]}, "run_times": ["structure search with the learned potential PET-MAD and D3 (135 atoms): 237 s on 16 vCPUs (AMD EPYC).", "r²SCAN+rVV10 potentials and edges of a bulk crystal in our DFT code (3 atoms): 8 s on 16 vCPUs (Intel Xeon).", "HSE06 band edges of a bulk crystal in our DFT code (3 atoms): 9 s on 16 vCPUs (Intel Xeon).", "r²SCAN+rVV10 relaxation of a slab in our DFT code, 3 runs (63 to 135 atoms): 49 to 1,127 s each on 16 vCPUs (AMD EPYC, Intel Xeon).", "r²SCAN+rVV10 single point of a slab in our DFT code (135 atoms): 297 s on 60 vCPUs (AMD EPYC).", "r²SCAN+rVV10 single point of a slab in our DFT code, 2 runs (63 to 72 atoms): 116 to 138 s each on 16 vCPUs (AMD EPYC, Intel Xeon)."]}